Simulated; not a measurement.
{"material": "Pnma Ca₃AsN(110) on P4₂/mbc PdSe(100)", "family": "junctions of semiconductors and insulators", "design": {"substrate": "PdSe", "film": "Ca3AsN", "fit": 1}, "method": "One abrupt interface between two stoichiometric slabs in vacuum, at 0 K, with the film strained to the substrate. Indices are on the axes of each space group's standard setting. Each crystal was relaxed beforehand in r²SCAN+rVV10 in VASP. The learned potential PET-MAD ranked its faces and endings, and with D3 chose the arrangement, and but for magnetic metals and some other magnets set the film's thinning and inner displacements and each slab's far face, which DFT holds as they are. r²SCAN+rVV10 in our DFT code (PAW, 480 eV, dipole correction) relaxed up to 6 Å on each side of the interface, and the same atoms of each slab alone, for up to three pairs of endings. The values are those of the pair with the highest work of separation less the cost of its two cuts, which is the potential's less what the bare slabs gain in DFT. Band edges are those of the unstrained bulk crystals in HSE06, plus any spin–orbit shift from r²SCAN in VASP, lined up by the atoms' potentials in each slab's middle, and followed to the interface along any field there.", "check_against_measurements": {"summary": "The valence offsets were compared with published measurements on 103 pairs, whatever face was measured, and the conduction offsets on 40, many of them derived from measured gaps. They were 0.91 and 0.93 eV off (root mean square). Half of the valence offsets were within 0.38 eV, but 19 missed by over 1 eV, and the worst by 3.9 eV. Sorted afterwards, those with a face that is said to be made neutral by a partly filled plane, or with a warning of a field, did no better than predicting no change, and those with a gap of over 6 eV were about 1.2 eV off. The work and the dipole are unchecked. About a fifth of the library was added after this comparison: most of its magnets, ordered alloys and semimetals, every crystal of over 24 atoms, and those with Pr, Nd or a noble gas.", "properties": {"valence offset": {"bar": "missed, with a mean error in a change of 0.92 eV, against a bar of 0.35 and 1.76 for predicting no change", "least_change_taken_as_resolved": "0.95 eV"}, "conduction offset": {"bar": "missed, with a mean error in a change of 0.70 eV, against a bar of 0.35 and 1.42 for predicting no change", "least_change_taken_as_resolved": "0.95 eV"}}}, "warnings": ["Only those faces of PdSe that have small cells were tried, so it may have one of lower energy.", "Nothing tests how far the two crystals would react in time, or whether this interface could be grown. Other faces, endings or oxygen contents can give very different values."], "caution": "Some of these results are doubtful; see the notes after them.", "substrate": {"formula": "PdSe", "space_group": "P4_2/mbc", "lattice_lengths_A": [11.649, 11.649, 7.026], "face": "(100)", "cells_in_the_ending": 1, "outer_planes_before_relaxing": "Pd, Se₂ at 0.6 Å, Pd₂ at 1.1 Å, Pd₂Se₄ at 1.5 Å", "on_the_relaxed_bare_face": "each element's outermost atom lies at a depth of 0.0 Å for Se and 0.1 Å for Pd", "hse06_gap_eV": 0.91, "r2scan_rvv10_gap_without_spin_orbit_coupling_eV": 0.36, "spin_orbit_coupling_included": true, "bare_ionisation_energy_eV": 5.95, "bare_electron_affinity_eV": 5.04}, "film": {"formula": "Ca3AsN", "space_group": "Pnma", "lattice_lengths_A": [6.69, 9.496, 6.699], "face": "(110)", "cells_in_the_ending": 1, "outer_planes_before_relaxing": "Ca₃As, N₂ at 1.4 Å, Ca₄As at 2.7 Å, Ca₂As at 2.9 Å (the cut goes through a plane of Ca₆As₂, and leaves it partly filled, with Ca₃As)", "on_the_relaxed_bare_face": "each element's outermost atom lies at a depth of 0.0 Å for Ca, 0.0 Å for As and 1.1 Å for N", "note": "The lattice lengths are the unstrained crystal's, and the bare levels the strained film's.", "hse06_gap_eV": 1.63, "r2scan_rvv10_gap_without_spin_orbit_coupling_eV": 1.2, "spin_orbit_coupling_included": true, "bare_ionisation_energy_eV": 2.79, "bare_electron_affinity_eV": 1.16}, "fit": "1 cell of Ca₃AsN(110) on 1 of PdSe(100), with [001] along [001], in 81.8 Å² and 186 atoms; the film is strained by +4.9% and +0.3% in the plane and −1.2% along its normal", "values": {"valence_offset_eV": 0.48, "conduction_offset_eV": 1.2, "work_of_separation_J_per_m2": 1.68, "shortest_distance_across_A": 2.05, "interface_dipole_eV": -2.68, "alignment": "staggered (type II), with the lower conduction edge in PdSe and the higher valence edge in Ca₃AsN"}, "standard_errors": {"valence_offset_eV": 0.2, "conduction_offset_eV": 0.2, "interface_dipole_eV": 0.2}, "definitions": {"valence_offset_eV": "The film's valence edge less the substrate's.", "conduction_offset_eV": "The film's conduction edge less the substrate's.", "work_of_separation_J_per_m2": "The energy to part the interface into two relaxed slabs, with the film still strained.", "shortest_distance_across_A": "The shortest distance between an atom of the substrate and one of the film.", "interface_dipole_eV": "How far joining raises the film's levels against the substrate's, from where a common vacuum level puts them.", "standard_errors": "Rough allowances for tied endings, a field in a slab, charge in r²SCAN's bands or a semimetal's gap on the k-mesh. They aren't statistical, and leave out the method's own error."}, "search": ["the learned potential PET-MAD, with D3's dispersion, relaxed 64 placings of 4 pairs of endings, and has a work of separation of 1.86 J/m² for this one", "PdSe ends, before relaxing and in one cell of its face, in Pd, Se₂ at 0.6 Å, Pd₂ at 1.1 Å, Pd₂Se₄ at 1.5 Å", "Ca₃AsN ends, before relaxing and in one cell of its face, in Ca₃As, N₂ at 1.4 Å, Ca₄As at 2.7 Å, Ca₂As at 2.9 Å (the cut goes through a plane of Ca₆As₂, and leaves it partly filled, with Ca₃As)"], "other_endings": ["in the same DFT with Ca₃AsN ending in Ca₂As, Ca at 0.3 Å, N₂ at 1.4 Å, Ca₄As at 2.7 Å (the cut goes through a plane of Ca₅As₂, and leaves it partly filled, with Ca₂As), which ranks 0.07 J/m² behind: valence offset +0.44 eV, conduction offset +1.17 eV, dipole −2.68 eV and work of separation 1.68 J/m², with a bare ionisation energy of 2.82 eV for Ca₃AsN and N–Pd nearest across (its joined cell's furthest atom, of Ca, moved 1.98 Å; less sure, for charge in r²SCAN's own bands, a rearranged joined cell, a rearranged bare slab and the start of a reaction or of mixing)", "in the same DFT with PdSe ending in Pd, Pd₂Se₄ at 0.7 Å, Pd₂ at 1.1 Å, Se₂ at 1.5 Å, which ranks 0.10 J/m² behind: valence offset +0.57 eV, conduction offset +1.30 eV, dipole −2.76 eV and work of separation 1.52 J/m², with a bare ionisation energy of 6.12 eV for PdSe and N–Pd nearest across (its joined cell's furthest atom, of Pd, moved 1.72 Å; less sure, for charge in r²SCAN's own bands, a rearranged joined cell and the start of a reaction or of mixing)"], "bonding": "shortest distance across 2.05 Å (N–Pd, the film's atom first); contacts within 1.17 times their covalent radii and 0.7 Å of both atoms' shortest: N–Pd 1.2 per nm² at 2.05 Å, As–Pd 3.7 per nm² at 2.40–2.54 Å, Ca–Se 11.0 per nm² at 2.80–3.39 Å, Ca–Pd 7.3 per nm² at 2.84–3.67 Å", "structure": {"cell_A": [[7.026, 0.0, 0.0], [0.0, 11.649, 0.0], [0.0, 0.0, 60.48]], "symbols": "Pd Se Se Pd Pd Pd Pd Se Se Se Se Pd Pd Se Se Se Se Pd Pd Pd Pd Se Se Pd Pd Se Se Pd Pd Pd Pd Se Se Se Se Pd Pd Se Se Se Se Pd Pd Pd Pd Se Se Pd Pd Se Se Pd Pd Pd Pd Se Se Se Se Pd Pd Se Se Se Se Pd Pd Pd Pd Se Se Pd Pd Se Se Pd Pd Pd Pd Se Se Se Se Pd Pd Se Se Se Se Pd Pd Pd Pd Se Se Pd Ca Ca As Ca N N Ca As Ca Ca Ca Ca As Ca N N Ca As Ca Ca Ca Ca As Ca N N Ca As Ca Ca Ca Ca As Ca N N Ca As Ca Ca Ca Ca As Ca N N Ca As Ca Ca Ca Ca As Ca N N Ca As Ca Ca Ca Ca As Ca N N Ca As Ca Ca Ca Ca As Ca N N Ca As Ca Ca Ca Ca As Ca N N Ca As Ca Ca", "substrate_atoms": 96, "positions_from_the_learned_potential_A": [[0.0, 9.28, 7.19], [1.78, 7.22, 6.94], [5.25, 7.22, 6.94], [3.51, 8.94, 7.48], [3.52, 5.54, 7.79], [2.09, 1.53, 7.88], [4.93, 1.53, 7.88], [5.34, 3.9, 7.73], [1.68, 3.9, 7.73], [5.19, 10.66, 7.87], [1.84, 10.66, 7.87], [0.0, 7.15, 8.71], [7.03, 4.35, 9.49], [1.78, 1.14, 10.24], [5.25, 1.14, 10.24], [1.63, 7.89, 10.38], [5.39, 7.89, 10.38], [5.14, 10.36, 10.34], [1.88, 10.36, 10.34], [3.51, 6.34, 10.61], [3.51, 2.72, 10.72], [5.13, 4.54, 11.11], [1.9, 4.54, 11.11], [0.0, 1.66, 11.75], [0.0, 7.48, 12.18], [5.09, 10.37, 12.81], [1.93, 10.37, 12.81], [3.51, 8.52, 13.22], [3.51, 0.53, 13.36], [1.76, 4.51, 13.56], [5.27, 4.51, 13.56], [1.58, 2.06, 13.6], [5.44, 2.06, 13.6], [5.27, 6.95, 13.75], [1.76, 6.95, 13.75], [0.0, 10.14, 14.35], [0.0, 1.51, 15.4], [1.76, 4.7, 16.0], [5.27, 4.7, 16.0], [5.44, 9.59, 16.16], [1.58, 9.59, 16.16], [5.27, 7.14, 16.19], [1.76, 7.14, 16.19], [3.51, 11.12, 16.39], [3.51, 3.13, 16.54], [1.93, 1.28, 16.94], [5.09, 1.28, 16.94], [0.0, 4.16, 17.57], [0.0, 9.99, 18.0], [1.93, 7.1, 18.64], [5.09, 7.1, 18.64], [3.51, 8.95, 19.04], [3.51, 5.3, 19.19], [1.76, 1.31, 19.39], [5.27, 1.31, 19.39], [5.44, 3.76, 19.42], [1.58, 3.76, 19.42], [5.27, 10.52, 19.58], [1.76, 10.52, 19.58], [0.0, 7.34, 20.18], [0.0, 4.31, 21.23], [1.76, 1.12, 21.82], [5.27, 1.12, 21.82], [1.58, 7.89, 21.98], [5.44, 7.89, 21.98], [5.27, 10.33, 22.02], [1.76, 10.33, 22.02], [3.51, 6.35, 22.21], [3.51, 2.7, 22.36], [5.09, 4.54, 22.76], [1.93, 4.54, 22.76], [0.0, 1.66, 23.4], [7.01, 7.45, 23.78], [5.02, 10.39, 24.43], [1.83, 10.39, 24.5], [3.42, 8.56, 24.86], [3.46, 0.53, 25.05], [1.74, 4.48, 25.18], [5.01, 4.53, 25.19], [1.52, 2.03, 25.32], [5.4, 2.08, 25.26], [5.16, 6.96, 25.2], [1.71, 6.94, 25.42], [6.89, 10.21, 26.04], [6.88, 1.67, 27.19], [0.97, 4.51, 27.49], [4.42, 5.0, 27.53], [5.05, 9.81, 27.64], [1.36, 9.64, 27.94], [5.44, 7.31, 27.59], [1.08, 7.0, 27.83], [3.22, 11.39, 28.2], [2.99, 3.15, 28.2], [1.57, 1.36, 29.19], [4.91, 1.63, 28.76], [5.73, 4.23, 29.45], [2.48, 7.22, 53.5], [5.05, 4.68, 53.4], [6.49, 7.19, 53.46], [5.33, 9.88, 53.54], [3.17, 5.41, 52.38], [6.48, 11.04, 52.2], [1.23, 0.6, 51.6], [6.29, 3.28, 50.95], [0.9, 5.79, 51.16], [0.07, 9.16, 51.03], [3.29, 3.55, 50.87], [4.6, 6.73, 50.99], [3.11, 9.33, 51.17], [4.95, 0.36, 50.85], [6.59, 7.2, 49.67], [2.9, 1.44, 49.87], [0.99, 2.33, 48.67], [3.07, 5.26, 48.37], [1.45, 7.81, 48.38], [2.65, 11.06, 48.54], [6.18, 5.27, 48.37], [4.98, 8.46, 48.36], [6.56, 11.14, 48.35], [4.57, 2.32, 48.16], [3.01, 9.15, 47.06], [6.52, 3.33, 47.06], [1.45, 4.34, 45.97], [6.49, 7.16, 45.76], [1.05, 9.84, 45.76], [6.83, 1.37, 45.72], [3.32, 7.22, 45.69], [4.56, 10.39, 45.66], [2.98, 1.43, 45.66], [4.96, 4.25, 45.45], [6.52, 11.08, 44.36], [3.01, 5.26, 44.36], [1.06, 6.26, 43.26], [3.05, 9.1, 43.06], [1.46, 0.13, 43.06], [2.7, 3.3, 43.03], [6.22, 9.15, 42.99], [4.98, 0.67, 42.96], [6.56, 3.35, 42.95], [4.57, 6.18, 42.75], [3.01, 1.37, 41.66], [6.52, 7.19, 41.66], [1.45, 8.2, 40.57], [6.49, 11.02, 40.36], [1.05, 2.06, 40.36], [6.83, 5.23, 40.32], [3.32, 11.08, 40.28], [4.56, 2.61, 40.26], [2.98, 5.29, 40.25], [4.96, 8.11, 40.05], [6.52, 3.3, 38.96], [3.01, 9.12, 38.96], [1.06, 10.12, 37.86], [3.05, 1.31, 37.66], [1.46, 3.99, 37.66], [2.7, 7.16, 37.63], [6.22, 1.37, 37.59], [4.98, 4.54, 37.56], [6.56, 7.22, 37.55], [4.57, 10.05, 37.35], [3.01, 5.23, 36.26], [6.52, 11.05, 36.26], [1.45, 0.42, 35.17], [6.52, 3.23, 35.08], [1.08, 5.93, 34.92], [6.91, 9.12, 34.98], [3.35, 3.32, 34.8], [4.55, 6.58, 34.97], [2.94, 9.16, 35.05], [4.9, 0.32, 34.58], [6.49, 7.22, 33.66], [3.07, 1.38, 33.36], [0.93, 2.29, 32.52], [3.01, 5.29, 32.57], [1.44, 7.98, 32.26], [2.66, 11.15, 31.74], [5.99, 5.32, 32.38], [4.94, 8.6, 32.36], [6.73, 11.06, 32.51], [4.61, 2.39, 31.69], [3.11, 9.06, 31.22], [6.66, 3.54, 31.15], [1.54, 4.56, 30.25], [6.48, 6.72, 29.76], [6.54, 11.04, 29.64], [3.35, 8.05, 29.34]], "relaxed_positions_A": [[0.0, 9.28, 7.19], [1.78, 7.22, 6.94], [5.25, 7.22, 6.94], [3.51, 8.94, 7.48], [3.52, 5.54, 7.79], [2.09, 1.53, 7.88], [4.93, 1.53, 7.88], [5.34, 3.9, 7.73], [1.68, 3.9, 7.73], [5.19, 10.66, 7.87], [1.84, 10.66, 7.87], [0.0, 7.15, 8.71], [7.03, 4.35, 9.49], [1.78, 1.14, 10.24], [5.25, 1.14, 10.24], [1.63, 7.89, 10.38], [5.39, 7.89, 10.38], [5.14, 10.36, 10.34], [1.88, 10.36, 10.34], [3.51, 6.34, 10.61], [3.51, 2.72, 10.72], [5.13, 4.54, 11.11], [1.9, 4.54, 11.11], [0.0, 1.66, 11.75], [0.0, 7.48, 12.18], [5.09, 10.37, 12.81], [1.93, 10.37, 12.81], [3.51, 8.52, 13.22], [3.51, 0.53, 13.36], [1.76, 4.51, 13.56], [5.27, 4.51, 13.56], [1.58, 2.06, 13.6], [5.44, 2.06, 13.6], [5.27, 6.95, 13.75], [1.76, 6.95, 13.75], [0.0, 10.14, 14.35], [0.0, 1.51, 15.4], [1.76, 4.7, 16.0], [5.27, 4.7, 16.0], [5.44, 9.59, 16.16], [1.58, 9.59, 16.16], [5.27, 7.14, 16.19], [1.76, 7.14, 16.19], [3.51, 11.12, 16.39], [3.51, 3.13, 16.54], [1.93, 1.28, 16.94], [5.09, 1.28, 16.94], [0.0, 4.16, 17.57], [0.0, 9.99, 18.0], [1.93, 7.1, 18.64], [5.09, 7.1, 18.64], [3.51, 8.95, 19.04], [3.51, 5.3, 19.19], [1.76, 1.31, 19.39], [5.27, 1.31, 19.39], [5.44, 3.76, 19.42], [1.58, 3.76, 19.42], [5.27, 10.52, 19.58], [1.76, 10.52, 19.58], [0.0, 7.34, 20.18], [0.0, 4.31, 21.23], [1.76, 1.12, 21.82], [5.27, 1.12, 21.82], [1.58, 7.89, 21.98], [5.44, 7.89, 21.98], [5.27, 10.33, 22.02], [1.76, 10.33, 22.02], [3.51, 6.35, 22.21], [3.51, 2.7, 22.36], [5.09, 4.54, 22.76], [1.93, 4.54, 22.76], [0.0, 1.66, 23.4], [7.01, 7.41, 23.79], [5.03, 10.34, 24.43], [1.86, 10.32, 24.49], [3.46, 8.47, 24.84], [3.45, 0.46, 25.04], [1.74, 4.42, 25.18], [4.99, 4.51, 25.23], [1.52, 1.97, 25.32], [5.36, 2.06, 25.26], [5.23, 6.92, 25.32], [1.73, 6.86, 25.4], [6.92, 10.11, 26.0], [6.84, 1.52, 27.15], [1.01, 4.39, 27.5], [4.26, 4.99, 27.56], [5.11, 9.64, 27.59], [1.4, 9.52, 27.88], [5.56, 7.18, 27.8], [1.25, 6.92, 27.83], [3.25, 11.2, 28.14], [3.03, 3.02, 28.26], [1.56, 1.17, 29.01], [4.87, 1.38, 28.73], [5.84, 4.71, 29.5], [2.54, 7.3, 53.53], [5.12, 4.76, 53.43], [6.55, 7.27, 53.49], [5.39, 9.96, 53.57], [3.23, 5.49, 52.41], [6.55, 11.12, 52.24], [1.29, 0.68, 51.63], [6.36, 3.36, 50.99], [0.97, 5.87, 51.2], [0.13, 9.24, 51.06], [3.35, 3.63, 50.9], [4.66, 6.81, 51.03], [3.18, 9.41, 51.2], [5.01, 0.44, 50.89], [6.65, 7.28, 49.7], [2.97, 1.52, 49.9], [1.05, 2.41, 48.7], [3.14, 5.34, 48.4], [1.52, 7.89, 48.41], [2.72, 11.14, 48.57], [6.24, 5.35, 48.4], [5.04, 8.54, 48.39], [6.63, 11.22, 48.39], [4.64, 2.4, 48.19], [3.08, 9.23, 47.09], [6.59, 3.4, 47.09], [1.51, 4.42, 46.0], [6.56, 7.24, 45.79], [1.11, 9.92, 45.79], [6.89, 1.45, 45.76], [3.38, 7.3, 45.72], [4.62, 10.47, 45.69], [3.04, 1.51, 45.69], [5.03, 4.33, 45.48], [6.59, 11.16, 44.39], [3.07, 5.34, 44.39], [1.12, 6.34, 43.3], [3.11, 9.18, 43.09], [1.53, 0.21, 43.09], [2.77, 3.38, 43.06], [6.28, 9.23, 43.02], [5.04, 0.75, 42.99], [6.63, 3.43, 42.99], [4.64, 6.26, 42.79], [3.08, 1.45, 41.69], [6.59, 7.27, 41.69], [1.51, 8.28, 40.6], [6.56, 11.1, 40.39], [1.11, 2.14, 40.39], [6.89, 5.31, 40.36], [3.38, 11.16, 40.32], [4.62, 2.68, 40.29], [3.04, 5.37, 40.29], [5.03, 8.19, 40.08], [6.59, 3.38, 38.99], [3.07, 9.2, 38.99], [1.12, 10.2, 37.9], [3.11, 1.39, 37.69], [1.53, 4.07, 37.69], [2.77, 7.24, 37.66], [6.28, 1.45, 37.62], [5.04, 4.62, 37.59], [6.63, 7.3, 37.58], [4.64, 10.13, 37.39], [3.08, 5.31, 36.29], [6.59, 11.13, 36.29], [1.51, 0.5, 35.2], [6.57, 3.32, 35.03], [1.16, 6.02, 34.99], [6.96, 9.19, 35.05], [3.39, 3.4, 34.82], [4.63, 6.64, 35.03], [3.01, 9.23, 35.05], [4.99, 0.42, 34.6], [6.57, 7.28, 33.71], [3.12, 1.49, 33.31], [0.99, 2.36, 32.48], [3.1, 5.37, 32.55], [1.53, 8.1, 32.38], [2.72, 11.22, 31.77], [6.12, 5.38, 32.48], [5.01, 8.67, 32.46], [6.81, 11.12, 32.52], [4.66, 2.49, 31.65], [3.2, 9.12, 31.25], [6.72, 3.68, 31.03], [1.67, 4.63, 30.21], [6.77, 6.98, 29.87], [6.55, 10.86, 29.67], [3.4, 7.99, 29.44]], "largest_force_eV_per_A": 0.053}, "notes_on_the_results": {"warnings": ["Ca₃AsN's bare levels, and so the dipole, are those of its partly filled plane, and may be far from a real surface's. So may the line-up, where the crystals hardly bond.", "In r²SCAN's narrower gaps the two crystals' bands overlap, so charge that passes between them may make the offsets too small.", "The joined cell has rearranged, moving an atom of Pd in PdSe by 1.3 Å and an atom of Ca in Ca₃AsN by 1.9 Å, and another search could end elsewhere.", "The crystals have begun to react or mix, and the values include that. These atoms have lost at least half of their shortest bonds to their own crystal, and are bonded to the other: 1 Ca of Ca₃AsN (from N to Se)."]}, "run_times": ["structure search with the learned potential PET-MAD and D3 (186 atoms): 467 s on 16 vCPUs (Intel Xeon).", "r²SCAN+rVV10 potentials and edges of a bulk crystal in our DFT code, 2 runs (20 to 48 atoms): 7 to 15 s each on 16 vCPUs (AMD EPYC).", "HSE06 band edges of a bulk crystal in our DFT code, 2 runs (20 to 48 atoms): 8 to 32 s each on 60 vCPUs (AMD EPYC).", "r²SCAN+rVV10 relaxation of a slab in our DFT code, 7 runs (90 to 186 atoms): 117 to 3,059 s each on 16 vCPUs (AMD EPYC, Intel Xeon).", "r²SCAN+rVV10 single point of a slab in our DFT code, 7 runs (90 to 186 atoms): 86 to 1,857 s each on 16 vCPUs (AMD EPYC, Intel Xeon)."]}